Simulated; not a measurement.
{"title": "Diffusion of Sn through ordered Ta₄N₃, as an interstitial", "series": ["Guests in ordered Ta₄N₃, between the sites", "Sn in conducting nitrides, between the sites"], "method": "Plane-wave PAW DFT in our DFT code, in a neutral periodic cell of the ideal crystal, of fixed size, at 0 K, with no zero-point energy or spin–orbit coupling. The learned potentials PET-MAD-S 1.6 and PET-OMat-S 1.0 proposed starting structures, and give none of the values. r²SCAN relaxed them with quicker settings: a 2×2×2 k-mesh, a smearing of 0.2 eV, coarser grids, larger cores for a host's late metals, and plane waves that fade out around 390 eV. r²SCAN's energies are single points at those structures, on a 6×6×6 mesh (interpolated from a coarser one) with that cutoff at 510 eV and a search for lower electronic and magnetic states, and are extrapolated from a smearing of 0.1 eV to none. PBEsol, RPBE and optB86b-vdW gave single points on the coarse mesh, with spin only where r²SCAN has moments and with those structures stretched to each one's own lattice, and take r²SCAN's correction for the mesh. Tantalum has 13 valence electrons.", "search": "As the barrier was high, each potential first led a narrow search of its own. Since a low form had been set aside, a wider search let a displaced atom go about 6.1 Å from the guest, in place of 4.7. That one isn't kept. In the one that is, the potential found 54 forms and tried 152 paths between them. Over all the searches, r²SCAN made 98 relaxations, screened the saddles that could matter by single points, and made 52 climbing-image elastic bands, from bent starts. No saddle's vibrations were calculated. The search lets the guest push out a host atom that stays near, but adds no other defect to the ideal crystal. This is diffusion through the perfect lattice, while in a real film grain boundaries are often much faster.", "definitions": "The migration barrier is the highest saddle of the lowest path found on which the guest can travel without end, over the defect's lowest form. The highest saddle over the guest's own element is the solution energy plus the barrier. The guest comes from white (β) Sn. A relaxation volume is by how much the defect would swell the crystal at a fixed shape (which the bulk modulus also assumes), and directions are on the conventional cell's three axes.", "known_errors": "Interstitials' barriers in compounds haven't been checked against measurements. In tests, a final mesh 1.6 times as dense moved 9 barriers by 0.01 eV on average (0.4% of their size, and 0.03 eV at most), and 21 vacancies' formation energies by 0.03 eV on average (1.4% of their size, and 0.13 eV at most). Cells of twice the size moved 14 barriers by 0.09 eV on average (3.0% of their size, and 0.39 eV at most), and 12 vacancies' formation energies by 0.07 eV on average (2.3% of their size, and 0.29 eV at most). VASP in our DFT code's place moved 7 barriers by 0.01 eV on average (0.3% of their size, and 0.02 eV at most), and 4 vacancies' formation energies by 0.01 eV on average (0.3% of their size, and 0.02 eV at most). The search can miss a lower path or form. Of 53 routes that a test searched again, twice as hard and with other potentials, 4 ended with a saddle or a resting form over 0.1 eV lower, and 2 with one that much higher, by up to 23% of the barrier. ", "host": {"name": "ordered Ta₄N₃", "structure": "Nb₄N₃ type, which is rock salt with ordered vacancies on a quarter of the nitrogen sites", "space_group": "I4/mmm (139)", "r²SCAN lattice constants, Å": [4.381, 4.381, 8.578], "r²SCAN bulk modulus, GPa": 324, "supercell": "112 sites, at least 12.26 Å from their images", "formation energy, eV per atom": {"r²SCAN": -1.06, "PBEsol": -1.1, "RPBE": -0.75, "optB86b-vdW": -1.09}, "r²SCAN mean Bader charges, e": {"Ta": 1.41, "N": -1.89}}, "values": {"migration barrier, eV": {"r²SCAN": 3.74, "PBEsol": 4.01, "RPBE": 3.49, "optB86b-vdW": 3.83}, "solution energy, eV": {"r²SCAN": 8.7, "PBEsol": 8.33, "RPBE": 8.32, "optB86b-vdW": 8.22}, "highest saddle over the guest's own element, eV": {"r²SCAN": 12.44, "PBEsol": 12.34, "RPBE": 11.81, "optB86b-vdW": 12.05}, "directions": "That barrier is for travel within the (0 0 1) plane or any equivalent.", "migration barrier in all three dimensions (an upper bound), eV": {"r²SCAN": 5.19, "PBEsol": 5.65, "RPBE": 4.79, "optB86b-vdW": 5.48}, "agreement": "r²SCAN, PBEsol, RPBE and optB86b-vdW put the migration barrier from 3.49 to 4.01 eV, a spread of 14% of r²SCAN's value."}, "rates": {"about": "Each is log₁₀ of a rate in s⁻¹, as ν exp(−E/kT) with that functional's energy. ν is 19 THz, the frequency in a sine-shaped well of the limiting hop's r²SCAN height, length and mass. That leaves out the entropy and the number of equivalent hops, which can add two or more decades, and an error of 0.1 eV is 0.75 decades at 400 °C.", "one interstitial's passages over the highest saddle": {"100 °C": {"r²SCAN": -37.3, "PBEsol": -40.9, "RPBE": -33.9, "optB86b-vdW": -38.5}, "400 °C": {"r²SCAN": -14.7, "PBEsol": -16.7, "RPBE": -12.9, "optB86b-vdW": -15.4}, "800 °C": {"r²SCAN": -4.3, "PBEsol": -5.6, "RPBE": -3.1, "optB86b-vdW": -4.7}}}, "the lowest form, in r²SCAN": {"form": "The guest lies off the sites, 1.99 Å from the nearest.", "guest's nearest atoms' distances, Å": {"Ta": [2.49, 2.49, 2.51, 2.54, 2.54, 2.55], "N": [3.01, 3.01, 3.07, 3.07, 3.07, 3.07, 3.07, 3.08, 3.18, 3.18, 3.19, 3.19]}, "guest's Bader charge, e": -0.7, "guest's Bader volume, Å³": 17.7, "guest's moment, μB": 0.0, "relaxation volume, Å³": 22.6, "atoms around the guest (x y z from it, Å)": "Ta 0.29 0.00 -2.48; Ta 0.29 0.00 2.48; Ta -2.51 0.00 0.00; Ta 0.08 2.54 0.00; Ta 0.08 -2.54 0.00; Ta 2.55 0.00 0.00; N -2.10 0.00 -2.15; N -2.10 0.00 2.16; N -2.14 2.20 0.00; N -2.14 -2.20 0.00; N 0.08 2.20 -2.15; N 0.08 -2.20 2.15; N 0.08 2.20 2.15; N 0.08 -2.20 -2.15; N 2.28 2.21 0.00; N 2.28 -2.21 0.00; N 2.37 0.00 -2.14; N 2.37 0.00 2.14"}, "the highest saddle, in r²SCAN": {"on a hop in which": "an atom of N moves 1.65 Å", "guest's nearest atoms' distances, Å": {"Ta": [2.47, 2.48, 2.55, 2.55, 2.58, 2.59], "N": [2.83, 2.95, 3.01, 3.11, 3.13, 3.18, 3.2]}, "guest's Bader charge, e": -0.76, "guest's Bader volume, Å³": 18.3, "guest's moment, μB": 0.0, "relaxation volume, Å³": 29.8, "atoms around the guest (x y z from it, Å)": "Ta 0.45 0.00 2.43; Ta -2.41 -0.29 -0.50; Ta 0.23 -0.18 -2.53; Ta 0.22 2.54 -0.15; Ta 2.58 -0.05 -0.19; Ta 0.22 -2.57 -0.14; N -2.38 1.44 0.54; N 0.21 2.15 2.02; N 0.21 -2.22 2.02; N -2.03 -2.34 -0.25; N 0.17 2.11 -2.31; N 2.51 -0.01 1.96; N -2.00 0.02 -2.50; N 2.38 2.16 -0.17; N 0.17 -2.31 -2.27; N 2.38 -2.25 -0.17; N 2.41 -0.02 -2.32; Ta -1.96 -2.02 2.07"}, "path": {"about": "Energies here are r²SCAN's with the quicker settings, over form A, which is the lowest with the final ones. These hops can be repeated without end, and each round advances the guest by 3.1 Å along [1 1 0] on average.", "forms": {"A": {"energy, eV": 0.0, "form": "The guest lies off the sites, 1.99 Å from the nearest."}, "B": {"energy, eV": 0.9, "form": "The guest lies off the sites, 1.93 Å from the nearest. Empty or shared site: N (3.2 Å from the guest). An atom of N (4.6 Å from the guest) lies off the sites, 2.15 Å from an atom of Ta."}, "C": {"energy, eV": 3.4, "form": "The guest lies off the sites, 1.84 Å from the nearest. Empty or shared sites: N (2.7 Å from the guest), N (2.7 Å from the guest). An atom of N (2.8 Å from the guest) lies off the sites, 1.93 Å from an atom of Ta. An atom of N (4.4 Å from the guest) lies off the sites, 2.07 Å from an atom of Ta."}, "D": {"energy, eV": 3.5, "form": "The guest lies off the sites, 1.86 Å from the nearest. Empty or shared sites: Ta (1.9 Å from the guest), N (3.1 Å from the guest), N (3.1 Å from the guest). An atom of Ta (2.5 Å from the guest) lies off the sites, 2.13 Å from an atom of N. An atom of N (3.0 Å from the guest) lies off the sites, 1.94 Å from an atom of Ta. An atom of N (4.7 Å from the guest) lies off the sites, 2.17 Å from an atom of Ta."}, "E": {"energy, eV": 1.55, "form": "The guest lies off the sites, 1.99 Å from the nearest. Empty or shared site: N (3.2 Å from the guest). An atom of N (4.6 Å from the guest) lies off the sites, 2.15 Å from an atom of Ta."}, "F": {"energy, eV": 0.99, "form": "The guest is on a site of N, 0.02 Å from its centre. An atom of N (3.3 Å from the guest) lies off the sites, 2.15 Å from an atom of Ta."}, "G": {"energy, eV": 3.11, "form": "The guest is on a site of N, 0.46 Å from its centre. Empty or shared sites: Ta (1.8 Å from the guest), N (2.6 Å from the guest). An atom of Ta (2.5 Å from the guest) lies off the sites, 1.97 Å from an atom of N. An atom of N (2.8 Å from the guest) lies off the sites, 1.9 Å from an atom of Ta. An atom of N (3.2 Å from the guest) lies off the sites, 2.14 Å from an atom of Ta."}, "H": {"energy, eV": 1.74, "form": "The guest is on a site of N, 0.34 Å from its centre. Empty or shared site: N (2.7 Å from the guest). An atom of N (3.1 Å from the guest) lies off the sites, 2.11 Å from an atom of Ta. An atom of N (3.1 Å from the guest) lies off the sites, 2.1 Å from an atom of Ta."}}, "hops": [{"from": "B", "to": "C", "in which": "an atom of N moves 1.65 Å", "top, eV": 3.81}, {"from": "C", "to": "D", "in which": "an atom of Ta moves 1.12 Å", "top, eV": 3.65}, {"from": "D", "to": "E", "in which": "an atom of N moves 1.4 Å", "top, eV": 3.78}, {"from": "E", "to": "F", "in which": "the guest moves 3.24 Å", "top, eV": 3.65}, {"from": "F", "to": "G", "in which": "an atom of N moves 1.65 Å", "top, eV": 3.5}, {"from": "G", "to": "H", "in which": "an atom of N moves 1.69 Å", "top, eV": 3.63}, {"from": "H", "to": "G", "in which": "an atom of N moves 1.69 Å", "top, eV": 3.63}, {"from": "G", "to": "F", "in which": "an atom of N moves 1.65 Å", "top, eV": 3.5}, {"from": "F", "to": "E", "in which": "the guest moves 3.24 Å", "top, eV": 3.65}, {"from": "E", "to": "D", "in which": "an atom of N moves 1.4 Å", "top, eV": 3.78}, {"from": "D", "to": "C", "in which": "an atom of Ta moves 1.12 Å", "top, eV": 3.65}, {"from": "C", "to": "B", "in which": "an atom of N moves 1.65 Å", "top, eV": 3.81}]}, "notes_on_the_results": {"doubts": ["In r²SCAN this ideal crystal would gain by forming vacancies at any chemical potentials, so a real one probably differs from it, and nothing is given for an equilibrium."]}, "run_times": ["r²SCAN relaxation of the perfect supercell, in our DFT code (112 atoms): 73 s on 16 vCPUs (AMD EPYC).", "r²SCAN single points at the full cutoff, on the fine mesh with a search for lower electronic states, and on the coarse mesh, in our DFT code (112 atoms): 1,028 s on 16 vCPUs (AMD EPYC).", "single points in PBEsol, RPBE, optB86b-vdW, in our DFT code (112 atoms): 108 s on 8 vCPUs (AMD EPYC).", "relaxations of a reference crystal or molecule in each functional, in our DFT code, 8 runs (1 to 7 atoms): 5 to 128 s each on 8 vCPUs (AMD EPYC).", "a search for forms and paths with the learned potential PET-MAD-S 1.6, which only proposes structures, 2 runs (113 atoms): 2,557 to 3,513 s each on 8 vCPUs (AMD EPYC, Intel Xeon).", "a stretch of the search for the lowest path, which is many r²SCAN relaxations and elastic bands, in our DFT code, 3 runs (113 atoms): 444 to 646 s each on one H100.", "a search for forms and paths with the learned potential PET-OMat-S 1.0, which only proposes structures (113 atoms): 2,422 s on 8 vCPUs (Intel Xeon).", "r²SCAN single points at the full cutoff, on the fine mesh with a search for lower electronic states, and on the coarse mesh, in our DFT code, 6 runs (113 atoms): 43 to 52 s each on one H100.", "single points in PBEsol, RPBE, optB86b-vdW, in our DFT code (113 atoms): 40 s on one H100."]}